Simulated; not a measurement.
{"property": "wetting of a surface by a metal: the energies of its first pseudomorphic layers", "metal": "V", "substrate": "Ta(110)", "series": ["Whole layers on Ta(110), by the metal", "Whole layers of V, by the substrate"], "slab": "The slab was cut from the bulk crystal, and its lowest 2 atoms are held. Its cell has 8 atoms.", "method": "Plane-wave PAW DFT, with a dipole correction, a 17×15 k-mesh and 0.15 eV of Gaussian smearing, from which the energies are extrapolated to none. r²SCAN+rVV10 (cutoff 450 eV) chose the structures. PBEsol (420 eV), rev-vdW-DF2 (420 eV) and RPBE (420 eV) relaxed those again wherever they give a value, with no wider search. Each of these has its own lattice constant. In the DFT code each final energy had a search for lower electronic states with collinear spins, which doesn't try every magnetic order. There is no spin–orbit, zero-point or thermal term, and no vibrations were calculated. The free atom is in each method's lowest state, which needn't be the real atom's.", "search": "Each layer has one atom in the face's smallest cell. It was relaxed from each deep hollow of the best stack so far. Each method then relaxed the best again from a shifted start with no symmetry, while the other places may be saddles. The buried layer began as the first, with its atom and the substrate's top one swapped. The face's smallest cell allows nothing with a longer period, such as a slightly denser or looser layer, a dislocation, a ripple, or an alloy or antiferromagnetic order within a layer, any of which could lie lower. The clean face is unreconstructed too, which favours wetting where the real one reconstructs.", "definitions": "A layer's energy is the best stack's with it less the best without it, for each atom, over the unstrained bulk metal. If the first is negative, a whole layer is lower than large islands on this bare surface, so the metal wets it in equilibrium. If it's positive, this pseudomorphic layer alone doesn't wet.", "known_errors": "This method missed our own mark against measurements. In r²SCAN+rVV10 the first layer's sign gave the observed growth in 29 of 35 pairs, and wrongly said 'wets' in 1 and 'does not wet' in 5, while guessing that metals alone are wetted gets 29. Most of the latter misses are cobalt's. Real growth needn't be in equilibrium, and no nitride or carbide was among those pairs. On twelve of their own faces, metals' layers, which should be zero, were within 0.04 eV of it (about 1% of their cohesive energies). The smallest cell can hold a layer that isn't stable. Growing a stack layer by layer can miss a lower one. ", "doubts": ["Some of these results are doubtful; see the notes after them."], "layers'_energies_over_the_bulk_metal_eV": {"layer 1": {"r²SCAN+rVV10": -0.05, "PBEsol": 0.25, "rev-vdW-DF2": 0.23, "RPBE": 0.12}, "layer 2": {"r²SCAN+rVV10": 0.05, "PBEsol": 0.0, "rev-vdW-DF2": -0.01, "RPBE": 0.05}, "layer 3": {"r²SCAN+rVV10": 0.12, "PBEsol": 0.13, "rev-vdW-DF2": 0.12, "RPBE": 0.12}}, "agreement_on_the_sign": {"layer 1": "the methods disagree", "layer 2": "too close to tell, as a value is within 0.04 eV of zero", "layer 3": "all 4 methods agree"}, "first_layer's_change_of_the_surface_energy_J_per_m2": {"r²SCAN+rVV10": -0.11, "PBEsol": 0.53, "rev-vdW-DF2": 0.49, "RPBE": 0.24}, "first_layer's_binding_against_free_atoms_eV": {"r²SCAN+rVV10": 4.96, "PBEsol": 5.72, "rev-vdW-DF2": 5.33, "RPBE": 4.71}, "first_layer_buried_under_the_substrate's_top_layer_over_lying_on_it_eV": {"r²SCAN+rVV10": 0.18, "PBEsol": -0.11, "rev-vdW-DF2": -0.1, "RPBE": 0.01}, "free_atom's_unpaired_electrons": {"r²SCAN+rVV10": 5.0, "PBEsol": 5.0, "rev-vdW-DF2": 5.0, "RPBE": 5.0}, "bulk_metal_cohesive_energy_eV": {"r²SCAN+rVV10": 4.91, "PBEsol": 5.97, "rev-vdW-DF2": 5.56, "RPBE": 4.83}, "in_r²SCAN+rVV10": {"surface_cell_ang": [[2.853, 0.0], [1.902, 2.69]], "bulk_metal": "bcc, with a = 2.975 Å", "principal_strains_of_the_layers_percent": {"against its own bcc (110)": [10.7, 10.7]}, "clean_slab": {"work_function_eV": 4.94}, "with 1 layer": {"neighbours_beneath_from_the_first_layer_up": ["2 Ta at 2.62 Å, and straight above Ta at a depth of 4.40 Å"], "bader_charges_from_the_first_layer_up_e": [0.12], "Hirshfeld_moments_from_the_first_layer_up_muB": [2.29], "top_layer's_d_band_centre_within_-10_to_8_eV_of_the_Fermi_level_eV": 0.69, "work_function_eV": 3.59, "atoms_ang": ["Ta 0.000 0.000 2.000", "Ta 0.951 1.345 4.329", "Ta -0.001 -0.001 6.642", "Ta 0.951 1.344 8.976", "Ta 0.000 -0.001 11.305", "Ta 0.951 1.343 13.639", "Ta 0.001 0.000 15.961", "Ta 0.951 1.344 18.327", "V 1.902 2.689 20.364"]}, "with 2 layers": {"neighbours_beneath_from_the_first_layer_up": ["2 Ta at 2.70 Å, and straight above Ta at a depth of 4.46 Å", "2 V at 2.45 Å, and straight above Ta at a depth of 3.94 Å"], "bader_charges_from_the_first_layer_up_e": [0.14, -0.04], "Hirshfeld_moments_from_the_first_layer_up_muB": [0.78, -2.33], "top_layer's_d_band_centre_within_-10_to_8_eV_of_the_Fermi_level_eV": 0.79, "work_function_eV": 3.65, "atoms_ang": ["Ta 0.000 0.000 2.000", "Ta 0.951 1.345 4.329", "Ta 0.000 0.000 6.643", "Ta 0.951 1.345 8.977", "Ta 0.000 0.000 11.304", "Ta 0.952 1.344 13.638", "Ta 0.001 0.000 15.970", "Ta 0.952 1.344 18.293", "V 1.903 2.690 20.426", "V 2.854 4.034 22.238"]}, "with 3 layers": {"neighbours_beneath_from_the_first_layer_up": ["2 Ta at 2.65 Å, and straight above Ta at a depth of 4.42 Å", "2 V at 2.49 Å, and straight above Ta at a depth of 3.94 Å", "2 V at 2.44 Å, and straight above V at a depth of 3.67 Å"], "bader_charges_from_the_first_layer_up_e": [0.16, -0.02, -0.02], "Hirshfeld_moments_from_the_first_layer_up_muB": [0.67, -0.79, 2.25], "top_layer's_d_band_centre_within_-10_to_8_eV_of_the_Fermi_level_eV": 0.77, "work_function_eV": 3.65, "atoms_ang": ["Ta 0.000 0.000 2.000", "Ta 0.951 1.345 4.329", "Ta 0.000 0.000 6.643", "Ta 0.951 1.344 8.978", "Ta 0.000 -0.001 11.305", "Ta 0.951 1.343 13.640", "Ta 0.000 -0.002 15.966", "Ta 0.951 1.342 18.311", "V 1.902 2.686 20.388", "V 2.853 4.031 22.252", "V 3.803 5.376 24.056"]}, "with the buried layer": {"top_atoms_ang": ["Ta 0.951 1.342 13.639", "Ta 0.000 -0.002 15.967", "V 0.952 1.343 18.055", "Ta 1.903 2.687 20.030"]}}, "notes_on_the_results": {"doubts": ["The program questioned the state or energy of the free atom in PBEsol (fractionally_occupied_shell) and the free atom in rev-vdW-DF2 (fractionally_occupied_shell)."]}, "run_times": ["r²SCAN+rVV10 relaxation of a bulk metal in the DFT code, 2 runs (1 atoms): 10 to 12 s each on 8 vCPUs (AMD EPYC).", "r²SCAN+rVV10 relaxation of a clean slab (8 atoms): 150 s on 16 vCPUs (AMD EPYC).", "r²SCAN+rVV10 relaxation of whole layers, with the search for lower states, in the DFT code, 8 runs (9 to 11 atoms): 526 to 1,295 s each on 8 vCPUs (AMD EPYC).", "r²SCAN+rVV10 relaxation of whole layers from a shifted start, with no symmetry, in the DFT code, 4 runs (9 to 11 atoms): 73 to 310 s each on 8 vCPUs (AMD EPYC).", "PBEsol relaxation of a bulk metal in the DFT code, 2 runs (1 atoms): 8 to 11 s each on 8 vCPUs (AMD EPYC).", "PBEsol relaxation of a clean slab (8 atoms): 16 s on 16 vCPUs (AMD EPYC).", "PBEsol relaxation of whole layers, with the search for lower states, in the DFT code, 4 runs (9 to 11 atoms): 149 to 357 s each on 8 vCPUs (AMD EPYC).", "PBEsol relaxation of whole layers from a shifted start, with no symmetry, in the DFT code, 4 runs (9 to 11 atoms): 44 to 136 s each on 8 vCPUs (AMD EPYC).", "rev-vdW-DF2 relaxation of a bulk metal in the DFT code, 2 runs (1 atoms): 11 s each on 8 vCPUs (AMD EPYC).", "rev-vdW-DF2 relaxation of a clean slab (8 atoms): 24 s on 16 vCPUs (AMD EPYC).", "rev-vdW-DF2 relaxation of whole layers, with the search for lower states, in the DFT code, 4 runs (9 to 11 atoms): 187 to 354 s each on 8 vCPUs (AMD EPYC).", "rev-vdW-DF2 relaxation of whole layers from a shifted start, with no symmetry, in the DFT code, 4 runs (9 to 11 atoms): 62 to 140 s each on 8 vCPUs (AMD EPYC).", "RPBE relaxation of a bulk metal in the DFT code, 2 runs (1 atoms): 9 to 10 s each on 8 vCPUs (AMD EPYC).", "RPBE relaxation of a clean slab (8 atoms): 25 s on 16 vCPUs (AMD EPYC).", "RPBE relaxation of whole layers, with the search for lower states, in the DFT code, 4 runs (9 to 11 atoms): 147 to 393 s each on 8 vCPUs (AMD EPYC).", "RPBE relaxation of whole layers from a shifted start, with no symmetry, in the DFT code, 4 runs (9 to 11 atoms): 67 to 241 s each on 8 vCPUs (AMD EPYC).", "r²SCAN+rVV10 single point of a clean slab, with the search for lower states, in the DFT code (8 atoms): 138 s on 16 vCPUs (AMD EPYC).", "r²SCAN+rVV10 states of a free atom in the DFT code (1 atoms): 68 s on 8 vCPUs (AMD EPYC).", "PBEsol single point of a clean slab, with the search for lower states, in the DFT code (8 atoms): 59 s on 16 vCPUs (AMD EPYC).", "PBEsol states of a free atom in the DFT code (1 atoms): 22 s on 8 vCPUs (AMD EPYC).", "rev-vdW-DF2 single point of a clean slab, with the search for lower states, in the DFT code (8 atoms): 64 s on 16 vCPUs (AMD EPYC).", "rev-vdW-DF2 states of a free atom in the DFT code (1 atoms): 48 s on 8 vCPUs (AMD EPYC).", "RPBE single point of a clean slab, with the search for lower states, in the DFT code (8 atoms): 56 s on 16 vCPUs (AMD EPYC).", "RPBE states of a free atom in the DFT code (1 atoms): 31 s on 8 vCPUs (AMD EPYC)."]}